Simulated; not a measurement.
{"reaction": "MoHCp(CO)3 + SiF2 → Mo(SiHF2)Cp(CO)3", "what": "Insertion in the gas: SiF2 inserts into the Mo–H bond.", "abbreviations": {"Cp": "cyclopentadienyl, C5H5"}, "about": "One reaction of two uncharged molecules in the gas. The first is a precursor for atomic layer or chemical vapour deposition, a fragment of one or the product of its earlier exchanges, and the other a co-reactant, etchant, by-product or radical that it may meet. Such reactions run where doses overlap, and are only analogues of those on a surface. The reaction was listed by rule, so the same pair may react faster in another way, and its molecules may never have been made. Each is taken as a monomer, though some, such as BH3 and many of Al's, dimerise. Formulas show which atoms are joined, and no multiple bonds.", "method": {"program": "PySCF 2.15.1, in Gaussian basis sets with density fitting. Elements beyond Kr have scalar-relativistic core potentials, and lighter ones no relativity.", "search": "The learned potential OrbMol-v2 searched each molecule's shapes, conformers and spins. It sought the path from random guesses with the bonds half made, and by drawing the free molecules together, and followed each saddle down on both sides. Isomers of one complex are taken to interconvert freely.", "structures": "The lowest few forms of each molecule and the lowest path's saddles were relaxed in ωB97X-D3(BJ), in def2-TZVP with def2-SVP on C and H. So were that path's intermediates, and the reactants' complex and the deepest one where the potential binds them by over 34 kJ/mol, in one whole spin. That functional also gave the harmonic vibrations (by finite differences), the dipoles, the Mayer bond orders and the Hirshfeld charges, whose free atoms are spherical, spin-restricted Hartree–Fock ones.", "energies": "Single points on those structures in def2-TZVPD, with no counterpoise correction. ωB97M-V is the main method, and each molecule has the spin that is lowest in it. Open shells are unrestricted, and so is a singlet saddle, pair's complex or molecule with a partly filled d shell, where ωB97X-D3(BJ) finds that lower. Those states were tested for stability only in that functional, from which the others start. The d⁰ molecules of Cr, Ru and Os were tested too, unless a doubt says otherwise, but are taken as open shells only where all four functionals prefer that by 8 kJ/mol or more, since exact exchange favours it. Other singlet molecules are restricted and untested. r²SCAN has no exact exchange, and usually puts barriers too low. Spin–orbit coupling is left out, but for the levels of free O, OH and halogen atoms, which are from separate first-order PBE0 runs in our DFT code.", "thermal_terms": "Ideal gases at 1 bar, of rigid rotors with unscaled harmonic vibrations, each in one conformer. The entropy of modes under about 100 cm⁻¹ is damped by Grimme's formula. All the methods share these terms.", "rates": "Transition-state theory from the free reactants over each saddle, with Eckart's tunnelling. That is in series with their meeting, as hard spheres 5 Å across, and with the products' parting, by detailed balance with such a meeting (or for a single product, with its falling apart at kT/h). They're forward rates, in the limit of high pressure, with any complex in a steady state. An error of 10 kJ/mol changes one eightfold at 300 °C. The shared entropies' error can be tenfold too, and isn't in the spread."}, "known_errors": ["Against measurements on small molecules, ωB97M-V missed three of our five marks. Its reaction enthalpies are off by 7 kJ/mol on average (8%) in 27 cases with no transition metal, which passed, and by 20 (24%) in 14 with one, which missed. Its 16 rates of abstraction are off threefold on average, which passed. Its 12 other rates are off twentyfold, and their changes between like cases by 106%, which missed. The worst are its only two of transition metals: Ti(NMe2)4 with NH3 is ten million times too slow, for no known reason, and Fe(CO)4 with H2, which changes spin, 20,000 times too fast. Its 20 activation energies are off by 7 kJ/mol (42%), which missed. In that order CCSD(T), which lacks that Ti case, is off by 6%, 16%, elevenfold, eightfold and 21%. Four more cases have no calculated rate. Nearly all the rates are of silanes and germanes, and none is of Mo, W, Ru, Rh or Ir, nor of an exchange between centres, a silylation, an addition to an oxo or a transfer of O.", "In 47 random cases with a rate, most of them small, a separate search from other random starts gave one over ten times higher in 1 (2%), by 300,000 times, and over ten times lower in 2.", "DFT refines only the potential's lowest saddle for a stage, unless that fails. "], "molecules": {"MoHCp(CO)3": {"spin": "singlet", "reacting_bonds": ["Mo–H 1.70 Å, order 0.72"], "charges_e": ["Mo +0.30"], "dipole_D": 3.69, "symmetry_number": 1}, "SiF2": {"spin": "singlet", "dipole_D": 1.09, "symmetry_number": 2}, "Mo(SiHF2)Cp(CO)3": {"spin": "singlet", "reacting_bonds": ["Mo–Si 2.48 Å, order 0.86", "Si–H 1.48 Å, order 0.95"], "charges_e": ["Mo +0.28", "Si +0.31"], "dipole_D": 4.53, "symmetry_number": 1}}, "the_parted_bond_in_the_product": "Mo–H 3.47 Å, order 0.00", "reaction_enthalpy_at_298_K_kJ_mol": {"ωB97M-V": -173.5, "PW6B95-D3(BJ)": -187.5, "PBE0-D3(BJ)": -197.8, "r²SCAN-D4": -203.0, "range": "29.5 kJ/mol, 15% of their mean size", "signs": "agree"}, "of_which_zero_point_kJ_mol": 12.1, "reaction_entropy_at_298_K_J_mol_K": -183.3, "ωB97M-V_reaction_free_energy_at_1_bar_kJ_mol": {"100 °C": -104.5, "200 °C": -85.5, "300 °C": -66.5, "400 °C": -47.6}, "paths": [{"whole_spin": "singlet", "tries": 176, "path": "The lowest found. A lower one may exist.", "stages": [{"saddle_between": "the reactants' complex and an intermediate with both the old and the new bonds, by descents in DFT", "imaginary_mode_cm-1": "228i", "enthalpy_over_the_free_reactants_at_298_K_kJ_mol": {"ωB97M-V": 102.4, "PW6B95-D3(BJ)": 78.1, "PBE0-D3(BJ)": 78.6, "r²SCAN-D4": 69.2, "range": "33.2 kJ/mol, 40% of their mean size", "signs": "agree"}, "of_which_zero_point_kJ_mol": 2.9, "entropy_at_298_K_J_mol_K": -168.5, "parting": ["Mo–H 1.74 Å, order 0.65"], "forming": ["Mo–Si 2.63 Å, order 0.76", "Si–H 1.93 Å, order 0.26"], "charge_on_the_first_reactants_atoms_e": 0.22, "structure_Å": "Mo 0.00 0.00 0.00; C 0.10 -0.42 2.39; H 0.10 -1.42 2.82; C 1.24 0.41 2.22; H 2.27 0.13 2.43; C 0.83 1.64 1.64; H 1.48 2.47 1.37; C -0.59 1.60 1.52; H -1.22 2.43 1.19; C -1.05 0.33 1.99; H -2.08 0.02 2.10; C 2.08 -0.91 -0.04; O 3.09 -1.41 -0.16; C -1.71 0.57 -0.85; O -2.66 0.87 -1.40; C -0.84 -1.74 -0.42; O -1.39 -2.73 -0.60; H 0.28 1.11 -1.31; F -0.68 -0.56 -3.37; Si 0.68 -0.34 -2.52; F 1.40 0.80 -3.41"}], "lowest_complexes_found": [{"what": "the reactants' complex", "enthalpy_over_the_free_reactants_at_298_K_kJ_mol": {"ωB97M-V": -22.9, "PW6B95-D3(BJ)": -31.7, "PBE0-D3(BJ)": -34.1, "r²SCAN-D4": -36.0, "range": "13.1 kJ/mol, 42% of their mean size", "signs": "agree"}, "entropy_at_298_K_J_mol_K": -156.1, "parting": ["Mo–H 1.73 Å, order 0.62"], "forming": ["Mo–Si 3.58 Å, order 0.17", "Si–H 2.00 Å, order 0.25"], "charge_on_the_first_reactants_atoms_e": 0.15}]}], "rates": {"°C": [100, 200, 300, 400], "log10_rate_constant_cm3_per_molecule_and_s": {"ωB97M-V": [-29.6, -26.4, -24.3, -22.8], "PW6B95-D3(BJ)": [-26.2, -23.7, -22.1, -20.9], "PBE0-D3(BJ)": [-26.3, -23.8, -22.2, -21.0], "r²SCAN-D4": [-24.9, -22.8, -21.3, -20.3], "range": [4.7, 3.6, 3.0, 2.5]}, "ωB97M-V_log10_chance_per_collision": [-20.1, -17.0, -14.9, -13.4], "ωB97M-V_limited_at_300_°C_by": "a saddle", "ωB97M-V_tunnelling_factor_at_the_highest_saddle": [1.0, 1.0, 1.0, 1.0]}, "doubts": ["A single product has to lose its energy in collisions, so at a reactor's low pressure the rate can be far lower, or the product may fall apart in another way.", "Some of these results are doubtful; see the notes after them."], "notes_on_the_results": {"doubts": ["In DFT the singlet path stops at an intermediate, and the rest of the way wasn't followed, so a higher saddle may have been missed."]}, "run_times": ["search over shapes, conformers and spins, with the learned potential OrbMol-v2, 3 runs (3 to 21 atoms): 10 to 235 s each on 4 vCPUs (AMD EPYC).", "ωB97X-D3(BJ) relaxations and vibrations, and single points in four functionals, in PySCF (18 atoms): 3,299 s on 8 vCPUs (AMD EPYC).", "ωB97X-D3(BJ) relaxations and vibrations, and single points in four functionals, in PySCF (3 atoms): 40 s on 4 vCPUs (AMD EPYC).", "ωB97X-D3(BJ) relaxations and vibrations, and single points in four functionals, in PySCF (21 atoms): 8,707 s on 16 vCPUs (AMD EPYC).", "search for a reaction's path, with the learned potential OrbMol-v2, 2 runs (21 atoms): 838 to 1,020 s each on 16 vCPUs (AMD EPYC).", "ωB97X-D3(BJ) saddle search and vibrations, and single points in four functionals, in PySCF (21 atoms): 7,560 s on 16 vCPUs (AMD EPYC).", "ωB97X-D3(BJ) relaxation of a complex, its vibrations, and single points in four functionals, in PySCF (21 atoms): 3,030 s on 16 vCPUs (AMD EPYC)."]}